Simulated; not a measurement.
{"material": "I4/mmm ZrAl₃(001) on R-3m MgAl₂Se₄(0001)", "family": "metals on semiconductors and insulators", "design": {"substrate": "MgAl2Se4", "film": "ZrAl3", "fit": 1}, "method": "One abrupt interface between two stoichiometric slabs in vacuum, at 0 K, with the film strained to the substrate. Indices are on the axes of each space group's standard setting. Each crystal was relaxed beforehand in r²SCAN+rVV10 in VASP. The learned potential PET-MAD ranked its faces and endings, and with D3 chose the arrangement, and but for magnetic metals and some other magnets set the film's thinning and inner displacements and each slab's far face, which DFT holds as they are. r²SCAN+rVV10 in our DFT code (PAW, 480 eV, dipole correction) relaxed up to 6 Å on each side of the interface, and the same atoms of each slab alone, for up to three pairs of endings. The values are those of the pair with the highest work of separation less the cost of its two cuts, which is the potential's less what the bare slabs gain in DFT. Band edges are those of the unstrained bulk crystals in HSE06, plus any spin–orbit shift from r²SCAN in VASP, lined up by the atoms' potentials in each slab's middle, and followed to the interface along any field there.", "check_against_measurements": {"summary": "The barriers were compared with published measurements on 249 pairs, whatever face was measured and with a pair's two barriers related by its measured gap, and were 0.45 eV off for electrons and 0.53 for holes (root mean square), with the largest misses on wide gaps. Their differences between two substrates under one metal beat predicting none, though for electrons only narrowly without the gaps of over 5 eV, but those between two metals on one substrate didn't: they were 0.44 eV off against 0.38, though 70% of those measured at 0.2 eV or more had the right sign. The works were compared with those of 62 pairs, mostly from liquid drops on ceramics or glass and then raised by 28% (the median by which the solid metals' calculated surface energies exceed their liquids' measured surface tensions), and were 0.76 J/m² too high on average, most of all on nitrides, SiC and diamond, and their differences were worse than predicting none (1.04 against 0.54 J/m²). The dipole is unchecked. Where two metals' barriers were calculated to differ by 0.65 eV or more, the measured difference was typically a third of that, so a ranking of metals is the calculation's, and may not hold in real contacts. The 25 electron barriers that were calculated at 0.6 eV or less, with 1.5 eV or more for holes, were 0.5 eV too low on average. About a fifth of the library was added after this comparison: most of its magnets, ordered alloys and semimetals, every crystal of over 24 atoms, and those with Pr, Nd or a noble gas. Eleven electron barriers with those metals, seven of them Cr's, were then 0.77 eV off, or 0.43 without Cr on BN, which was 2.2 eV too low. Three more were stopped unfinished.", "properties": {"electron barrier": {"bar": "missed, with an error in a change of substrate of 0.63 eV, against a bar of 0.40 and 1.31 for predicting no change", "least_change_taken_as_resolved": "0.65 eV"}, "hole barrier": {"bar": "missed, with an error in a change of substrate of 0.80 eV, against a bar of 0.40 and 1.71 for predicting no change", "least_change_taken_as_resolved": "0.8 eV"}}, "failed": {"a barrier's change between two metals on one substrate": "an error of 0.44 eV, against a bar of 0.40 and 0.38 for predicting no change", "work of separation": "an error in a change of 1.04 J/m², against a bar of 0.45 and 0.54 for predicting no change"}}, "known_limit": "Against measurements of liquid metals on crystals with a gap, this method's works of separation did worse than predicting no change. They are those of ideal, clean faces, and can be many times the measured ones, above all on diamond, SiC and nitrides. Our DFT code often warns that a k-mesh, which is shifted off Γ, lacks the crystal's symmetry. For 107 bulk crystals with that warning, the HSE06 gaps were within 0.1 eV of VASP's. Its effect on the slabs is untested.", "warnings": ["Nothing tests how far the two crystals would react in time, or whether this interface could be grown. Other faces, endings or oxygen contents can give very different values."], "substrate": {"formula": "MgAl2Se4", "space_group": "R-3m", "lattice_lengths_A": [3.874, 3.874, 38.571], "face": "(0001)", "cells_in_the_ending": 1, "outer_planes_before_relaxing": "Se, Al at 1.1 Å", "on_the_relaxed_bare_face": "each element's outermost atom lies at a depth of 0.0 Å for Se, 1.1 Å for Al and 4.8 Å for Mg", "hse06_gap_eV": 1.96, "r2scan_rvv10_gap_without_spin_orbit_coupling_eV": 1.75, "spin_orbit_coupling_included": true, "bare_ionisation_energy_eV": 5.38, "bare_electron_affinity_eV": 3.43}, "film": {"formula": "ZrAl3", "space_group": "I4/mmm", "lattice_lengths_A": [3.994, 3.994, 17.179], "face": "(001)", "cells_in_the_ending": 1, "outer_planes_before_relaxing": "ZrAl, Al₂ at 2.2 Å", "on_the_relaxed_bare_face": "each element's outermost atom lies at a depth of 0.0 Å for Al and 0.2 Å for Zr", "note": "The lattice lengths are the unstrained crystal's, and the bare levels the strained film's.", "bare_work_function_eV": 4.25}, "fit": "5 cells of ZrAl₃(001) on 6 of MgAl₂Se₄(0001), with [010] along [1-210], in 78.0 Å² and 164 atoms; the film is strained by +0.8% and −3.0% in the plane and +0.8% along its normal", "values": {"electron_barrier_eV": 0.32, "hole_barrier_eV": 1.64, "work_of_separation_J_per_m2": 0.35, "shortest_distance_across_A": 3.09, "interface_dipole_eV": 0.5}, "standard_errors": {}, "definitions": {"electron_barrier_eV": "The substrate's conduction edge less the Fermi level.", "hole_barrier_eV": "The Fermi level less the substrate's valence edge.", "work_of_separation_J_per_m2": "The energy to part the interface into two relaxed slabs, with the film still strained.", "shortest_distance_across_A": "The shortest distance between an atom of the substrate and one of the film.", "interface_dipole_eV": "How far joining raises the film's levels against the substrate's, from where a common vacuum level puts them."}, "search": ["the learned potential PET-MAD, with D3's dispersion, relaxed 32 placings of 2 pairs of endings, and has a work of separation of 0.36 J/m² for this one", "MgAl₂Se₄ ends, before relaxing and in one cell of its face, in Se, Al at 1.1 Å", "ZrAl₃ ends, before relaxing and in one cell of its face, in ZrAl, Al₂ at 2.2 Å"], "other_endings": ["in the same DFT with ZrAl₃ ending in Al₂, ZrAl at 2.2 Å, which ranks 0.09 J/m² behind: electron barrier 0.54 eV, hole barrier 1.42 eV, dipole +0.23 eV and work of separation 0.27 J/m², with a bare work function of 4.20 eV for ZrAl₃ and Al–Se nearest across (its joined cell's furthest atom, of Al, moved 0.13 Å)"], "bonding": "shortest distance across 3.09 Å (Zr–Se, the film's atom first); contacts within 1.17 times their covalent radii and 0.7 Å of both atoms' shortest: Zr–Se 6.4 per nm² at 3.09–3.43 Å", "structure": {"cell_A": [[3.874, 0.0, 0.0], [0.0, 20.131, 0.0], [0.0, 0.0, 53.76]], "symbols": "Se Al Se Mg Se Al Se Se Al Se Mg Se Al Se Se Al Se Mg Se Al Se Se Al Se Mg Se Al Se Se Al Se Mg Se Al Se Se Al Se Mg Se Al Se Se Al Se Mg Se Al Se Se Al Se Mg Se Al Se Se Al Se Mg Se Al Se Se Al Se Mg Se Al Se Se Al Se Mg Se Al Se Se Al Se Mg Se Al Se Al Al Al Zr Al Al Zr Al Al Al Al Zr Al Al Zr Al Al Al Al Zr Al Al Zr Al Al Al Al Zr Al Al Zr Al Al Al Al Zr Al Al Zr Al Al Al Al Zr Al Al Zr Al Al Al Al Zr Al Al Zr Al Al Al Al Zr Al Al Zr Al Al Al Al Zr Al Al Zr Al Al Al Al Zr Al Al Zr Al", "substrate_atoms": 84, "positions_from_the_learned_potential_A": [[1.94, 1.1, 6.7], [0.0, 2.22, 7.76], [0.0, 2.24, 10.05], [1.94, 1.12, 11.48], [1.94, 3.36, 12.91], [3.87, 0.0, 15.2], [1.94, 1.12, 16.25], [1.94, 3.36, 19.57], [1.94, 1.12, 20.62], [1.94, 1.12, 22.91], [0.0, 0.0, 24.34], [0.01, 2.24, 25.71], [0.01, 2.28, 27.97], [3.79, 0.14, 29.12], [0.0, 4.46, 6.7], [1.94, 5.58, 7.76], [1.94, 5.59, 10.05], [3.87, 4.47, 11.48], [3.87, 6.71, 12.91], [1.94, 3.36, 15.2], [0.0, 4.47, 16.25], [3.87, 6.71, 19.57], [3.87, 4.47, 20.62], [0.0, 4.47, 22.91], [1.94, 3.36, 24.34], [1.92, 5.59, 25.74], [1.85, 5.51, 28.0], [1.96, 3.32, 29.06], [1.94, 7.81, 6.7], [0.0, 8.93, 7.76], [0.0, 8.95, 10.05], [1.94, 7.83, 11.48], [1.94, 10.07, 12.91], [3.87, 6.71, 15.2], [1.94, 7.83, 16.25], [1.94, 10.07, 19.57], [1.94, 7.83, 20.62], [1.94, 7.83, 22.91], [0.0, 6.71, 24.34], [0.03, 8.93, 25.82], [0.06, 8.83, 28.1], [3.77, 6.54, 29.11], [0.0, 11.17, 6.7], [1.94, 12.29, 7.76], [1.94, 12.3, 10.05], [3.87, 11.18, 11.48], [3.87, 13.42, 12.91], [1.94, 10.07, 15.2], [0.0, 11.18, 16.25], [3.87, 13.42, 19.57], [3.87, 11.18, 20.62], [0.0, 11.18, 22.91], [1.94, 10.07, 24.34], [1.9, 12.28, 25.86], [1.86, 12.26, 28.15], [2.05, 9.95, 29.19], [1.94, 14.52, 6.7], [0.0, 15.64, 7.76], [0.0, 15.66, 10.05], [1.94, 14.54, 11.48], [1.94, 16.78, 12.91], [3.87, 13.42, 15.2], [1.94, 14.54, 16.25], [1.94, 16.78, 19.57], [1.94, 14.54, 20.62], [1.94, 14.54, 22.91], [0.0, 13.42, 24.34], [0.03, 15.66, 25.85], [0.04, 15.73, 28.14], [3.73, 13.45, 29.21], [0.0, 17.88, 6.7], [1.94, 19.0, 7.76], [1.94, 19.01, 10.05], [3.87, 17.89, 11.48], [3.87, 20.13, 12.91], [1.94, 16.78, 15.2], [0.0, 17.89, 16.25], [3.87, 20.13, 19.57], [3.87, 17.89, 20.62], [0.0, 17.89, 22.91], [1.94, 16.78, 24.34], [1.91, 19.02, 25.8], [1.9, 19.13, 28.07], [2.05, 16.93, 29.19], [0.92, 17.52, 47.05], [2.86, 19.53, 47.06], [2.86, 1.41, 44.92], [0.92, 19.53, 44.83], [2.86, 19.53, 42.78], [0.92, 17.52, 42.78], [0.93, 19.53, 40.74], [2.86, 17.52, 40.64], [2.87, 19.53, 38.47], [0.93, 17.52, 38.48], [0.93, 19.52, 36.32], [2.87, 17.51, 36.22], [0.94, 1.4, 34.12], [2.86, 19.51, 34.14], [2.89, 1.37, 32.05], [0.93, 19.47, 32.16], [0.92, 13.49, 47.05], [2.86, 15.5, 47.06], [2.86, 17.52, 44.92], [0.92, 15.5, 44.83], [2.86, 15.5, 42.78], [0.92, 13.49, 42.78], [0.93, 15.5, 40.74], [2.86, 13.49, 40.64], [2.87, 15.5, 38.47], [0.93, 13.49, 38.48], [0.93, 15.5, 36.34], [2.87, 13.49, 36.23], [0.92, 17.5, 34.15], [2.86, 15.49, 34.17], [2.82, 17.45, 32.07], [0.92, 15.47, 32.18], [0.92, 9.47, 47.05], [2.86, 11.48, 47.06], [2.86, 13.49, 44.92], [0.92, 11.48, 44.83], [2.86, 11.48, 42.78], [0.92, 9.46, 42.78], [0.93, 11.48, 40.74], [2.86, 9.46, 40.64], [2.87, 11.48, 38.47], [0.93, 9.46, 38.48], [0.93, 11.48, 36.34], [2.87, 9.47, 36.22], [0.93, 13.49, 34.16], [2.86, 11.49, 34.17], [2.9, 13.48, 32.07], [0.92, 11.5, 32.18], [0.92, 5.44, 47.05], [2.86, 7.45, 47.06], [2.86, 9.46, 44.92], [0.92, 7.45, 44.83], [2.86, 7.45, 42.78], [0.92, 5.44, 42.78], [0.93, 7.45, 40.74], [2.86, 5.44, 40.64], [2.87, 7.45, 38.47], [0.93, 5.44, 38.48], [0.93, 7.46, 36.32], [2.87, 5.44, 36.2], [0.92, 9.48, 34.15], [2.87, 7.48, 34.14], [2.82, 9.52, 32.06], [0.94, 7.51, 32.16], [0.92, 1.41, 47.05], [2.86, 3.43, 47.06], [2.86, 5.44, 44.92], [0.92, 3.42, 44.83], [2.86, 3.42, 42.78], [0.92, 1.41, 42.78], [0.93, 3.42, 40.74], [2.86, 1.41, 40.64], [2.87, 3.43, 38.47], [0.93, 1.41, 38.48], [0.93, 3.42, 36.32], [2.87, 1.41, 36.2], [0.94, 5.45, 34.12], [2.87, 3.43, 34.12], [2.9, 5.49, 32.05], [0.93, 3.43, 32.14]], "relaxed_positions_A": [[1.94, 1.1, 6.7], [0.0, 2.22, 7.76], [0.0, 2.24, 10.05], [1.94, 1.12, 11.48], [1.94, 3.36, 12.91], [3.87, 0.0, 15.2], [1.94, 1.12, 16.25], [1.94, 3.36, 19.57], [1.94, 1.12, 20.62], [1.94, 1.12, 22.91], [0.0, 0.0, 24.34], [0.0, 2.24, 25.69], [-0.0, 2.28, 27.95], [3.79, 0.13, 29.09], [0.0, 4.46, 6.7], [1.94, 5.58, 7.76], [1.94, 5.59, 10.05], [3.87, 4.47, 11.48], [3.87, 6.71, 12.91], [1.94, 3.36, 15.2], [0.0, 4.47, 16.25], [3.87, 6.71, 19.57], [3.87, 4.47, 20.62], [0.0, 4.47, 22.91], [1.94, 3.36, 24.34], [1.92, 5.59, 25.71], [1.86, 5.55, 27.98], [1.94, 3.34, 29.0], [1.94, 7.81, 6.7], [0.0, 8.93, 7.76], [0.0, 8.95, 10.05], [1.94, 7.83, 11.48], [1.94, 10.07, 12.91], [3.87, 6.71, 15.2], [1.94, 7.83, 16.25], [1.94, 10.07, 19.57], [1.94, 7.83, 20.62], [1.94, 7.83, 22.91], [0.0, 6.71, 24.34], [0.02, 8.94, 25.79], [0.03, 8.86, 28.08], [3.78, 6.59, 29.09], [0.0, 11.17, 6.7], [1.94, 12.29, 7.76], [1.94, 12.3, 10.05], [3.87, 11.18, 11.48], [3.87, 13.42, 12.91], [1.94, 10.07, 15.2], [0.0, 11.18, 16.25], [3.87, 13.42, 19.57], [3.87, 11.18, 20.62], [0.0, 11.18, 22.91], [1.94, 10.07, 24.34], [1.9, 12.29, 25.83], [1.87, 12.28, 28.14], [2.01, 9.97, 29.18], [1.94, 14.52, 6.7], [0.0, 15.64, 7.76], [0.0, 15.66, 10.05], [1.94, 14.54, 11.48], [1.94, 16.78, 12.91], [3.87, 13.42, 15.2], [1.94, 14.54, 16.25], [1.94, 16.78, 19.57], [1.94, 14.54, 20.62], [1.94, 14.54, 22.91], [0.0, 13.42, 24.34], [0.03, 15.66, 25.83], [0.03, 15.72, 28.13], [3.75, 13.45, 29.21], [0.0, 17.88, 6.7], [1.94, 19.0, 7.76], [1.94, 19.01, 10.05], [3.87, 17.89, 11.48], [3.87, 20.13, 12.91], [1.94, 16.78, 15.2], [0.0, 17.89, 16.25], [3.87, 20.13, 19.57], [3.87, 17.89, 20.62], [0.0, 17.89, 22.91], [1.94, 16.78, 24.34], [1.91, 19.02, 25.77], [1.89, 19.11, 28.06], [2.02, 16.92, 29.19], [0.94, 17.51, 47.12], [2.87, 19.53, 47.13], [2.87, 1.41, 44.99], [0.94, 19.52, 44.91], [2.88, 19.52, 42.86], [0.93, 17.51, 42.85], [0.94, 19.53, 40.81], [2.88, 17.51, 40.72], [2.88, 19.53, 38.54], [0.94, 17.51, 38.55], [0.94, 19.52, 36.39], [2.88, 17.51, 36.28], [0.95, 1.4, 34.2], [2.88, 19.5, 34.21], [2.9, 1.37, 32.17], [0.94, 19.48, 32.17], [0.94, 13.49, 47.12], [2.87, 15.5, 47.13], [2.87, 17.51, 44.99], [0.94, 15.5, 44.91], [2.88, 15.5, 42.86], [0.93, 13.49, 42.85], [0.94, 15.5, 40.81], [2.88, 13.49, 40.72], [2.88, 15.5, 38.54], [0.94, 13.49, 38.55], [0.94, 15.5, 36.4], [2.88, 13.49, 36.28], [0.93, 17.49, 34.22], [2.87, 15.49, 34.22], [2.84, 17.46, 32.17], [0.94, 15.47, 32.16], [0.94, 9.46, 47.12], [2.87, 11.47, 47.13], [2.87, 13.49, 44.99], [0.94, 11.47, 44.91], [2.88, 11.47, 42.86], [0.93, 9.46, 42.85], [0.94, 11.47, 40.81], [2.88, 9.46, 40.72], [2.88, 11.47, 38.54], [0.94, 9.46, 38.55], [0.94, 11.48, 36.4], [2.88, 9.47, 36.28], [0.95, 13.49, 34.23], [2.87, 11.49, 34.22], [2.91, 13.48, 32.18], [0.94, 11.5, 32.16], [0.94, 5.44, 47.12], [2.87, 7.45, 47.13], [2.87, 9.46, 44.99], [0.94, 7.45, 44.91], [2.88, 7.45, 42.86], [0.93, 5.44, 42.85], [0.94, 7.45, 40.81], [2.88, 5.43, 40.72], [2.88, 7.45, 38.54], [0.94, 5.44, 38.55], [0.94, 7.45, 36.39], [2.88, 5.44, 36.27], [0.93, 9.48, 34.23], [2.88, 7.47, 34.21], [2.85, 9.51, 32.18], [0.94, 7.5, 32.16], [0.94, 1.41, 47.12], [2.87, 3.42, 47.13], [2.87, 5.43, 44.99], [0.94, 3.42, 44.91], [2.88, 3.42, 42.86], [0.93, 1.41, 42.85], [0.94, 3.42, 40.81], [2.88, 1.41, 40.72], [2.88, 3.42, 38.54], [0.94, 1.41, 38.55], [0.94, 3.42, 36.38], [2.88, 1.41, 36.27], [0.95, 5.45, 34.21], [2.89, 3.42, 34.19], [2.91, 5.48, 32.18], [0.95, 3.43, 32.16]], "largest_force_eV_per_A": 0.057}, "run_times": ["structure search with the learned potential PET-MAD and D3 (164 atoms): 304 s on 16 vCPUs (AMD EPYC).", "r²SCAN+rVV10 potentials and edges of a bulk crystal in our DFT code (7 atoms): 10 s on 16 vCPUs (AMD EPYC).", "HSE06 band edges of a bulk crystal in our DFT code (7 atoms): 10 s on 16 vCPUs (AMD EPYC).", "r²SCAN+rVV10 relaxation of a slab in our DFT code, 5 runs (80 to 164 atoms): 69 to 810 s each on 16 vCPUs (AMD EPYC, Intel Xeon).", "r²SCAN+rVV10 single point of a slab in our DFT code, 5 runs (80 to 164 atoms): 41 to 485 s each on 16 vCPUs (AMD EPYC, Intel Xeon)."]}